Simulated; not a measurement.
{"property": "how strain changes a point defect's energies", "host": "zinc-blende AlAs", "formula": "AlAs", "defect": "Ge on a site of Al", "symbol": "Ge_Al", "method": "Plane-wave PAW DFT, in a supercell of 256 sites with one k-point away from Γ, Gaussian smearing of 0.01 eV and no symmetry, at 0 K and without vibrations, dispersion or spin–orbit coupling. Each charge starts from its own lowest site, structure and spin, which a search of many sites, rebonded shapes and random moves had found in r²SCAN and HSE06, without strain. Other low shapes or spins were tried again here, and any that came lower was taken. HSE06 relaxed the atoms to 0.005 eV/Å without strain, and to 0.01 at each strain of the series. DD-r²SCAN and r²SCAN each moved the atoms again, without strain. Each method has its own lattice and elastic constants, and its cutoff's middle is 390 eV in HSE06, 450 eV in DD-r²SCAN and 450 eV in r²SCAN. DD-r²SCAN is a dielectric-dependent global hybrid on r²SCAN, whose 12.1% of exact exchange is the inverse of r²SCAN's optical permittivity. G₀W₀ gives only the slope of the host's gap, on r²SCAN's orbitals and lattice and among 6×6×6 k-points. Each relaxed cell was searched for lower electronic states, with an open shell's net spin held. A strained one starts from the unstrained structure and magnetic order, so another form may come lower under strain. Dipoles come from the stress less the perfect supercell's, averaged over the defect's own symmetry. Charged formation energies have Kumagai and Oba's correction, with r²SCAN's static permittivity and its slope in the strain. Their dipoles take the band edge's own slope, in place of the program's estimated offset.", "known_error": "Against measurements, and as a share of their mean size, HSE06 missed the volumes of 12 dopants in Si, Ge, GaAs and diamond by 20% on average, the pressure shifts of 16 levels in Si, Ge, GaAs and InP by 19%, and the traceless dipoles of 6 defects in Si and diamond by 26%, with every clear sign right. Most of those levels' shifts are largely the band's own. No other host was checked, and so no oxide or nitride.", "definitions": "Strain and stress are positive in tension. The conventional cell's a lies along x and its b in the plane of x and y, and tensors are listed as xx, yy, zz, yz, xz and xy. The elastic dipole is minus the formation energy's slope in the strain, with the atoms' chemical potentials fixed. The relaxation volume is that energy's slope in the pressure, where 1 Å³ is 6.24 meV/GPa. It's the crystal's change of volume at a fixed number of sites. An atom's listed neighbours are only its nearest, and may leave out bonds that are over about a tenth longer. A charged defect's values depend on where its electrons go, and have the Fermi level tied to the valence band's top unless they name the conduction band. Where a strain splits either edge, dipoles and slopes take its mean, while the series takes the highest valence state and the lowest conduction one. Under biaxial strain the crystal is a film on the named plane with a free face, and under uniaxial stress a bar along the named direction with free sides, both by linear elasticity.", "notes": [], "host_crystal": {"space_group": "F-43m", "a_b_c_Å": {"HSE06": [5.683, 5.683, 5.683], "DD-r²SCAN": [5.668, 5.668, 5.668], "r²SCAN": [5.679, 5.679, 5.679]}, "volume_per_atom_Å3": {"HSE06": 22.94, "DD-r²SCAN": 22.76, "r²SCAN": 22.89}, "bulk_modulus_GPa": {"HSE06": 76, "DD-r²SCAN": 78, "r²SCAN": 76}, "elastic_constants_in_HSE06_GPa": {"C11": 116, "C12": 55, "C44": 57}, "band_gap_eV": {"HSE06": 2.09, "DD-r²SCAN": 2.34, "r²SCAN": 1.81}, "gap_under_pressure_meV_per_GPa": {"HSE06": -21.4, "DD-r²SCAN": -18.2, "r²SCAN": -19.6, "G₀W₀": -13.2}, "dipole_to_add_per_unit_charge_for_the_conduction_band_in_HSE06_eV": [-1.6, -1.6, -1.6, 0.0, 0.0, 0.0]}, "states": [{"charge": 1, "net_spin_μB": 0, "structure_in_HSE06": {"point_group_within_0.04_Å": "-43m", "in_words": "One Ge has 4 As at 2.46 Å, and lies on a site of Al, which in the perfect crystal has 4 neighbours at a mean 2.46 Å.", "nearest_atoms_Å": ["Ge 0.00 0.00 0.00", "As -1.42 -1.42 -1.42", "As 1.42 1.42 -1.42", "As 1.42 -1.42 1.42", "As -1.42 1.42 1.42"]}, "Bader_charges_and_volumes_in_HSE06": "Ge +0.59 e and 19.2 Å³; the perfect host's Al +2.07 e and 7.4 Å³; the perfect host's As -2.07 e and 38.5 Å³", "elastic_dipole_eV": {"HSE06": [0.0, 0.0, 0.0, 0.0, 0.0, 0.0], "DD-r²SCAN": [-0.1, -0.1, -0.1, 0.0, 0.0, 0.0], "r²SCAN": [0.1, 0.1, 0.1, 0.0, 0.0, 0.0]}, "relaxation_volume_Å3": {"HSE06": 0.0, "DD-r²SCAN": -0.3, "r²SCAN": 0.2}, "relaxation_volume_with_the_Fermi_level_at_the_conduction_band_Å3": {"HSE06": -3.4, "DD-r²SCAN": -3.2, "r²SCAN": -2.9}, "slopes_of_the_formation_energy": {"meV_per_%_of_biaxial_strain": {"(0 0 1)": {"HSE06": 0, "DD-r²SCAN": 1, "r²SCAN": -1}}, "meV_per_%_of_strain_under_uniaxial_stress": {"[1 1 0]": {"HSE06": 0, "DD-r²SCAN": 1, "r²SCAN": -1}}}}, {"charge": 0, "net_spin_μB": 1, "structure_in_HSE06": {"point_group_within_0.04_Å": "-43m", "in_words": "One Ge has 4 As at 2.54 Å, and lies on a site of Al, which in the perfect crystal has 4 neighbours at a mean 2.46 Å. The largest moments, in μB, are 0.14 on Ge, 0.11 on As, 0.11 on As and 0.11 on As.", "nearest_atoms_Å": ["Ge 0.00 0.00 0.00", "As -1.47 -1.47 -1.47", "As 1.47 1.47 -1.46", "As 1.47 -1.47 1.47", "As -1.47 1.47 1.47"]}, "Bader_charges_and_volumes_in_HSE06": "Ge +0.52 e and 20.5 Å³", "elastic_dipole_eV": {"HSE06": [2.4, 2.4, 2.4, 0.0, 0.0, 0.0], "DD-r²SCAN": [2.5, 2.5, 2.5, 0.0, 0.0, 0.0], "r²SCAN": [2.4, 2.4, 2.4, 0.0, 0.0, 0.0]}, "relaxation_volume_Å3": {"HSE06": 5.1, "DD-r²SCAN": 5.1, "r²SCAN": 5.2}, "slopes_of_the_formation_energy": {"meV_per_%_of_biaxial_strain": {"(0 0 1)": {"HSE06": -25, "DD-r²SCAN": -26, "r²SCAN": -26}}, "meV_per_%_of_strain_under_uniaxial_stress": {"[1 1 0]": {"HSE06": -12, "DD-r²SCAN": -13, "r²SCAN": -13}}}}], "levels": [{"transition": "(+1/0)", "above_the_valence_band_eV": {"HSE06": 1.85, "DD-r²SCAN": 1.94, "r²SCAN": 1.56}, "growth_of_its_distance_from_the_valence_band_meV_per_GPa": {"HSE06": 32, "DD-r²SCAN": 34, "r²SCAN": 31}, "growth_of_its_distance_from_the_conduction_band_meV_per_GPa": {"HSE06": -54, "DD-r²SCAN": -52, "r²SCAN": -50}}], "agreement_of_the_methods": "Each of the defect's volumes and slopes has 3 methods. Of the 6 that aren't close to zero, they agree on every sign, and their range is a median 5% of the largest size. They agree on the order of the charges' volumes.", "series_in_HSE06": {"hydrostatic_pressure": {"volume_change_%": [-1.5, 0.0, 1.5], "pressure_GPa": [1.17, 0.0, -1.1], "band_gap_eV": [2.066, 2.091, 2.114], "charge_+1": {"change_in_formation_energy_meV": [0, 0, 1], "the_same_at_the_conduction_band_meV": [-25, 0, 24], "mean_distance_from_Ge_to_its_4_nearest_As_Å": [2.446, 2.458, 2.471]}, "charge_0": {"change_in_formation_energy_meV": [36, 0, -37], "mean_distance_from_Ge_to_its_4_nearest_As_Å": [2.522, 2.538, 2.554]}, "(+1/0)_above_the_valence_band_eV": [1.883, 1.847, 1.81]}, "biaxial_strain_on_(0 0 1)": {"strain_%": [-2.0, -1.0, 0.0, 1.0, 2.0], "stress_GPa": [-2.53, -1.23, 0.0, 1.15, 2.24], "volume_change_per_unit_strain": 1.05, "band_gap_eV": [1.918, 2.006, 2.091, 1.98, 1.877], "rise_of_the_valence_top_beyond_its_mean_slope_meV": [76, 36, 0, 65, 129], "what_spin–orbit_coupling_would_add_to_that_rise_meV": [1, 0, 0, -27, -43], "charge_+1": {"change_in_formation_energy_meV": [76, 36, 0, 65, 128], "the_same_at_the_conduction_band_meV": [-97, -50, 0, -46, -86], "mean_distance_from_Ge_to_its_4_nearest_As_Å": [2.442, 2.45, 2.458, 2.467, 2.475]}, "charge_0": {"change_in_formation_energy_meV": [36, 22, 0, -28, -64], "mean_distance_from_Ge_to_its_4_nearest_As_Å": [2.516, 2.526, 2.538, 2.547, 2.559]}, "(+1/0)_above_the_valence_band_eV": [1.808, 1.834, 1.847, 1.754, 1.656]}, "uniaxial_stress_along_[1 1 0]": {"strain_%": [-1.0, 0.0, 1.0], "stress_GPa": [-1.19, 0.0, 1.14], "volume_change_per_unit_strain": 0.51, "band_gap_eV": [2.005, 2.091, 2.03], "rise_of_the_valence_top_beyond_its_mean_slope_meV": [62, 0, 31], "what_spin–orbit_coupling_would_add_to_that_rise_meV": [-25, 0, -3], "charge_+1": {"change_in_formation_energy_meV": [62, 0, 31], "the_same_at_the_conduction_band_meV": [-24, 0, -30], "mean_distance_from_Ge_to_its_4_nearest_As_Å": [2.454, 2.458, 2.462]}, "charge_0": {"change_in_formation_energy_meV": [8, 0, -17], "mean_distance_from_Ge_to_its_4_nearest_As_Å": [2.533, 2.538, 2.543]}, "(+1/0)_above_the_valence_band_eV": [1.794, 1.847, 1.799]}}, "run_times": ["HSE06 relaxation and search for lower states of the perfect supercell, in the DFT code (256 atoms): 62 s on one H200.", "HSE06 relaxation and search for lower states, in the DFT code, 2 runs (256 atoms): 56 to 89 s each on one H200.", "HSE06 relaxations and searches for lower states under strain of the perfect supercell, in the DFT code, 2 runs (256 atoms): 112 to 215 s each on one H200.", "HSE06 relaxations and searches for lower states under strain of the perfect supercell, in the DFT code (256 atoms): 128 s on one H100.", "HSE06 relaxations and searches for lower states under strain, in the DFT code, 2 runs (256 atoms): 400 to 430 s each on one H200.", "r²SCAN relaxation and search for lower states of the perfect supercell, in the DFT code (256 atoms): 180 s on 32 vCPUs (AMD EPYC).", "r²SCAN relaxation, in the DFT code, 2 runs (256 atoms): 259 to 427 s each on 16 vCPUs (AMD EPYC, Intel Xeon).", "DD-r²SCAN relaxation and search for lower states of the perfect supercell, in the DFT code (256 atoms): 93 s on one H100.", "DD-r²SCAN relaxation and search for lower states, in the DFT code, 2 runs (256 atoms): 84 to 105 s each on one H200.", "r²SCAN relaxation and search for lower states, in the DFT code, 2 runs (256 atoms): 165 to 489 s each on 32 vCPUs (AMD EPYC, Intel Xeon)."]}